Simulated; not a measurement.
{"property": "local vibrational modes of a defect", "host": "4H-SiC", "formula": "SiC", "defect": "B on a site of Si paired with C on a site of Si", "symbol": "B_Si–C_Si", "charge": "0", "space_group_of_the_host": "P6_3mc", "series": ["Local modes of C on a site of Si paired with another defect, in 4H-SiC", "Local modes of B_Si–C_Si in 4H-SiC, by charge", "Local modes of B_Si–C_Si(0) across hosts"], "method": "Every value is calculated by DFT, and not measured, in the plane-wave PAW program VASP 6.6.1, and is in the meta-GGA r²SCAN unless it's under another method's name. The cell has 96 sites, on the lattice of r²SCAN in our DFT code, with one mean-value k-point, a cutoff of 500 eV and the PAW files B_GW, C_GW_new and Si. Each run began with a rough one in PBEsol. The form and spin that it starts from were the lowest at this charge in HSE06, in a search of many sites, shapes and spins in our DFT code, on an earlier build, in which this charge is stable for some Fermi levels. That leaves out states whose carrier spreads into the host's bands. Such a search misses a lower form in about 4% of cases. r²SCAN relaxed that start, and moved each light atom (C#1 and B#2) by ±0.02 Å along three axes. The other force constants began as the perfect supercell's in r²SCAN, with guessed springs for new bonds. Those that a local mode needs were then calculated, by further moves along it, until at least 95% of it lay along calculated moves. That analysis is by our own code. To compare methods, the screened hybrid HSE06 and the GGAs PBEsol and RPBE were each set to relax the defect in that cell, and to move it there along the highest of those modes, up to three (only the highest of a degenerate set), allowing for a small change in their shape. All keep that one lattice. Each method's own would change its values. There is no dispersion term, spin–orbit coupling, temperature or zero-point expansion of the lattice.", "lab_check": "For modes of heavier atoms, r²SCAN passed a check against 45 measured lines in semiconductors, with none in an oxide. It found no mode for one. Its harmonic values of the rest were 2.0% off on average and 9% at worst, and its changes between defects in one host were 8% off, with the right sign in 269 of the 270 that were over 3%. HSE06 was about 2% off, and PBEsol and RPBE 3 to 4% too low. Over both H and heavier atoms, 45 isotope shifts were 4.6% off. Most of the measured lines were read in abstracts, reviews and tables, and no mode in a gap of the host's bands was among them.", "known_error": "In 95 defects in oxides, nitrides and other crystals with wide gaps, a cell of about twice this size changed local modes by 0.5% on average and 2.6% at most, but for one that relaxed otherwise. A 2×2×2 k-mesh changed those of about 120 defects by 0.2% on average and 3% at most. Harder PAW files at 950 eV changed 115 defects' modes by 0.5% on average and 7% at most. Moving every atom changed three defects' by at most 0.2%. A mode near a band's edge can count as local in one cell and not in another, and one can be missed if it's weakly localised, above all in a gap, or if it lies mostly on a displaced neighbour. Under 1,000 cm⁻¹ HSE06's values, which come from its forces, are now and then rough. ", "definitions": "A local mode here lies outside the perfect crystal's phonon bands (over 1% above their top, or in a gap and 2.5% clear of them), and has at least 30% of its kinetic energy on the light atoms and their neighbours. The defect's other atoms may have modes of their own, which are given apart, and only where they were calculated and lie over 2% above the bands. The point group is that of the atoms within about 3 Å of the defect, to 0.05 Å. Modes that it makes degenerate are given as one, at their mean, since the cell's shape and its k-points can split them, and can lower the point group too. Wavenumbers are harmonic unless they're called anharmonic, and are for each element's commonest isotope. Whether a mode shows in infrared absorption or Raman scattering isn't calculated. A light atom's force constants and own wavenumbers are with every other atom held, along its three principal axes, and aren't lines of a spectrum. Its quartiles are those of the wavenumbers among which its kinetic energy along that axis is shared once all atoms move. Inside the host's bands these are rough, since they rest mostly on the perfect crystal's force constants, and are no sharp lines. A small v is a vacancy.", "notes": ["It may have further local modes, whose calculation didn't settle."], "structure_in_r²SCAN": {"shape": "One C lies on a 4-fold site of Si, with 4 C at 1.57 to 1.69 Å. One B lies 0.41 Å from a 4-fold site of Si, with 3 C at 1.64 to 1.65 Å. Those two atoms are 3.45 Å apart.", "point_group": "C1", "atoms_Å": {"C#1": "0.000 0.000 0.000", "B#2": "1.551 3.080 0.142", "C#3": "1.329 0.583 -0.606", "C#4": "0.142 3.552 -0.556", "C#5": "2.959 3.551 -0.557", "C#6": "1.552 2.727 1.754", "C#7": "-1.357 0.810 -0.556", "C#8": "-0.011 -1.589 -0.561", "C#9": "0.008 0.025 1.692", "C#10": "4.571 0.909 -0.611"}, "largest_force_left_eV/Å": 0.006}, "electrons_in_r²SCAN": {"net_spin_μB": 1, "moments_in_the_atoms'_spheres_μB": {"C#3": 0.4, "C#8": 0.05}, "least_gap_within_one_spin_at_the_k_point_eV": 1.63, "energies_of_other_net_spins_above_it_unrelaxed_eV": {"3 μB": 3.0}}, "top_of_the_host's_phonon_bands_in_r²SCAN": "956 cm⁻¹, from the force constants of a perfect cell of 160 sites. Those lack the long-range field of the longest longitudinal optical waves, which may lie higher, or in a gap. Without that field a gap among the optical bands can also close, and a mode in it then isn't listed.", "local_modes": [{"r²SCAN_wavenumber_cm⁻¹": 711, "degeneracy": 1, "lies": "in the gap between the host's phonon bands, from 627 to 740 cm⁻¹", "motion": "It's mostly a motion of other atoms, with under a tenth of its kinetic energy on C#1 and B#2.", "shares_of_its_kinetic_energy": {"C#7": 0.29, "C#9": 0.08, "C#4": 0.08, "C#8": 0.06, "C#5": 0.05, "C#1": 0.04, "C#6": 0.03}, "moves_for_a_longest_of_1": {"C#1": "0.34 -0.08 0.00", "B#2": "0.15 0.01 0.09", "C#3": "0.06 -0.01 0.14", "C#4": "-0.09 0.43 0.29", "C#5": "-0.01 -0.41 -0.06", "C#6": "0.05 -0.23 -0.18", "C#7": "-0.50 0.70 -0.51", "C#8": "0.03 -0.42 -0.17", "C#9": "0.10 -0.04 0.51", "C#10": "0.06 -0.05 0.05"}, "changes_of_bonds_with_those_moves": {"C#1–C#3": -0.26, "C#1–C#7": 1.23, "C#1–C#8": 0.39, "C#1–C#9": 0.51, "B#2–C#5": -0.18, "B#2–C#4": 0.24, "B#2–C#6": -0.21}, "isotopes_in_r²SCAN": [{"change": "¹³C in place of ¹²C at C#1", "wavenumber_cm⁻¹": 710, "shift_cm⁻¹": -1.0}, {"change": "¹³C in place of ¹²C at C#7", "wavenumber_cm⁻¹": 703, "shift_cm⁻¹": -7.1}], "by_method_cm⁻¹": {"r²SCAN": 711, "HSE06": 730, "PBEsol": 718, "RPBE": 715}, "methods'_range_as_%_of_their_mean": 2.7}, {"r²SCAN_wavenumber_cm⁻¹": 705, "degeneracy": 1, "lies": "in the gap between the host's phonon bands, from 627 to 740 cm⁻¹", "motion": "It's mostly a motion of other atoms, with under a tenth of its kinetic energy on C#1 and B#2.", "shares_of_its_kinetic_energy": {"C#4": 0.18, "C#6": 0.18, "C#9": 0.12, "C#5": 0.04, "B#2": 0.04, "C#7": 0.03, "C#8": 0.03}, "moves_for_a_longest_of_1": {"C#1": "0.11 0.14 -0.21", "B#2": "-0.12 0.28 -0.34", "C#3": "-0.07 0.03 -0.16", "C#4": "0.30 -0.80 -0.52", "C#5": "-0.19 -0.33 -0.25", "C#6": "-0.24 0.87 0.38", "C#7": "-0.42 -0.06 0.00", "C#8": "0.21 -0.25 -0.21", "C#9": "0.38 0.13 0.70", "C#10": "0.21 -0.09 0.07"}, "changes_of_bonds_with_those_moves": {"C#1–C#3": -0.21, "C#1–C#7": 0.26, "C#1–C#8": 0.36, "C#1–C#9": 0.91, "B#2–C#5": -0.27, "B#2–C#4": -0.59, "B#2–C#6": 0.57}, "isotopes_in_r²SCAN": [{"change": "¹⁰B in place of ¹¹B at B#2", "wavenumber_cm⁻¹": 706, "shift_cm⁻¹": 1.1}], "by_method_cm⁻¹": {"r²SCAN": 705, "HSE06": 715, "PBEsol": 701, "RPBE": 704}, "methods'_range_as_%_of_their_mean": 2.0}, {"r²SCAN_wavenumber_cm⁻¹": 698, "degeneracy": 1, "lies": "in the gap between the host's phonon bands, from 627 to 740 cm⁻¹", "motion": "It's mostly a motion of other atoms, with under a tenth of its kinetic energy on C#1 and B#2.", "shares_of_its_kinetic_energy": {"C#5": 0.35, "C#4": 0.12, "C#10": 0.06, "C#6": 0.04, "B#2": 0.04, "C#7": 0.03, "C#9": 0.03, "C#8": 0.02}, "moves_for_a_longest_of_1": {"C#1": "0.10 0.03 -0.07", "B#2": "-0.30 -0.10 0.12", "C#3": "0.07 -0.02 0.02", "C#4": "-0.08 -0.59 -0.02", "C#5": "-0.03 0.96 0.27", "C#6": "-0.14 -0.29 -0.12", "C#7": "-0.22 0.11 -0.12", "C#8": "0.09 -0.20 -0.11", "C#9": "-0.03 0.01 0.28", "C#10": "-0.40 0.06 -0.12"}, "changes_of_bonds_with_those_moves": {"C#1–C#7": 0.32, "C#1–C#8": 0.24, "C#1–C#9": 0.34, "B#2–C#5": 0.48, "B#2–C#4": -0.27, "B#2–C#6": -0.19}, "isotopes_in_r²SCAN": [{"change": "¹⁰B in place of ¹¹B at B#2", "wavenumber_cm⁻¹": 699, "shift_cm⁻¹": 1.2}, {"change": "¹³C in place of ¹²C at C#5", "wavenumber_cm⁻¹": 686, "shift_cm⁻¹": -11.6}], "by_method_cm⁻¹": {"r²SCAN": 698, "HSE06": 703, "PBEsol": 692, "RPBE": 695}, "methods'_range_as_%_of_their_mean": 1.6}, {"r²SCAN_wavenumber_cm⁻¹": 680, "degeneracy": 1, "lies": "in the gap between the host's phonon bands, from 627 to 740 cm⁻¹", "shares_of_its_kinetic_energy": {"C#9": 0.28, "C#7": 0.24, "C#1": 0.13, "C#8": 0.07}, "moves_for_a_longest_of_1": {"C#1": "0.34 -0.39 0.44", "B#2": "-0.07 0.05 -0.16", "C#3": "0.13 0.00 0.05", "C#4": "0.03 -0.23 -0.12", "C#5": "-0.08 0.03 -0.11", "C#6": "-0.05 0.24 0.08", "C#7": "-0.80 0.43 -0.19", "C#8": "0.08 0.35 0.33", "C#9": "0.19 -0.15 -0.97"}, "changes_of_bonds_with_those_moves": {"C#1–C#3": 0.12, "C#1–C#7": 1.53, "C#1–C#8": -0.67, "C#1–C#9": -1.41, "B#2–C#4": -0.18, "B#2–C#6": 0.19}, "isotopes_in_r²SCAN": [{"change": "¹³C in place of ¹²C at C#1", "wavenumber_cm⁻¹": 677, "shift_cm⁻¹": -3.1}]}, {"r²SCAN_wavenumber_cm⁻¹": 667, "degeneracy": 1, "lies": "in the gap between the host's phonon bands, from 627 to 740 cm⁻¹", "motion": "It mainly stretches C#8–C#1.", "shares_of_its_kinetic_energy": {"C#8": 0.46, "C#9": 0.15, "C#1": 0.1}, "moves_for_a_longest_of_1": {"C#1": "-0.06 0.36 0.31", "B#2": "0.00 0.07 -0.05", "C#3": "-0.12 -0.01 0.09", "C#4": "0.00 0.00 -0.06", "C#6": "-0.01 0.10 0.03", "C#7": "0.09 -0.07 0.13", "C#8": "0.04 -0.93 -0.36", "C#9": "-0.02 0.02 -0.57"}, "changes_of_bonds_with_those_moves": {"C#1–C#3": -0.11, "C#1–C#7": -0.27, "C#1–C#8": 1.44, "C#1–C#9": -0.89}, "isotopes_in_r²SCAN": [{"change": "¹³C in place of ¹²C at C#1", "wavenumber_cm⁻¹": 665, "shift_cm⁻¹": -2.2}, {"change": "¹³C in place of ¹²C at C#8", "wavenumber_cm⁻¹": 654, "shift_cm⁻¹": -13.1}]}], "light_atoms_in_r²SCAN": [{"atom": "C#1", "neighbours_Å": {"C#3": 1.572, "C#7": 1.675, "C#8": 1.685, "C#9": 1.692}, "principal_axes": [{"axis": "-0.87 -0.27 0.41", "force_constant_eV/Å²": 26.3, "own_wavenumber_cm⁻¹": 772, "quartiles_cm⁻¹": [600, 830, 940]}, {"axis": "-0.48 0.34 -0.81", "force_constant_eV/Å²": 20.9, "own_wavenumber_cm⁻¹": 688, "quartiles_cm⁻¹": [600, 630, 810]}, {"axis": "-0.08 0.90 0.42", "force_constant_eV/Å²": 17.4, "own_wavenumber_cm⁻¹": 627, "quartiles_cm⁻¹": [560, 630, 670]}]}, {"atom": "B#2", "neighbours_Å": {"C#5": 1.641, "C#4": 1.641, "C#6": 1.651}, "principal_axes": [{"axis": "-0.99 0.00 0.11", "force_constant_eV/Å²": 22.8, "own_wavenumber_cm⁻¹": 751, "quartiles_cm⁻¹": [560, 810, 940]}, {"axis": "0.10 -0.32 0.94", "force_constant_eV/Å²": 22.2, "own_wavenumber_cm⁻¹": 740, "quartiles_cm⁻¹": [550, 750, 910]}, {"axis": "0.03 0.95 0.31", "force_constant_eV/Å²": 11.9, "own_wavenumber_cm⁻¹": 542, "quartiles_cm⁻¹": [440, 540, 570]}]}], "bonds_by_method_Å": {"C#1–C#3": {"r²SCAN": 1.572, "HSE06": 1.57, "PBEsol": 1.572, "RPBE": 1.576}, "mean from B#2 to C#5, C#4 and C#6": {"r²SCAN": 1.644, "HSE06": 1.641, "PBEsol": 1.647, "RPBE": 1.646}}, "host_crystal": {"primitive_cell_Å": ["3.0779 0.0000 0.0000", "-1.5390 2.6655 0.0000", "0.0000 0.0000 10.0772"], "supercell_matrices": {"96 sites": [[4, 2, 0], [-2, 2, 0], [1, 2, 1]]}}, "run_times": ["r²SCAN relaxation, force constants and local modes, in VASP, in the small cell (96 atoms): 9,872 s on 16 vCPUs (AMD EPYC).", "HSE06 relaxation and displacements, in VASP, in the small cell (96 atoms): 2,438 s on 32 vCPUs (Intel Xeon).", "PBEsol relaxation and displacements, in VASP, in the small cell (96 atoms): 604 s on 16 vCPUs (AMD EPYC).", "RPBE relaxation and displacements, in VASP, in the small cell (96 atoms): 606 s on 16 vCPUs (Intel Xeon).", "r²SCAN single point at another spin, in VASP, in the small cell (96 atoms): 241 s on 16 vCPUs (AMD EPYC)."]}